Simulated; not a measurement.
{"property": "how strain changes a point defect's energies", "host": "wurtzite AlN", "formula": "AlN", "defect": "Mg on a site of Al paired with O on a site of N", "symbol": "Mg_Al–O_N", "method": "Plane-wave PAW DFT, in a supercell of 300 sites with one k-point at Γ, Gaussian smearing of 0.01 eV and no symmetry, at 0 K and without vibrations, dispersion or spin–orbit coupling. Each charge starts from its own lowest site, structure and spin, which a search of many sites, rebonded shapes and random moves had found in r²SCAN and HSE06, without strain and with an older build. HSE06 relaxed the atoms to 0.005 eV/Å without strain, and to 0.01 at each strain of the series. DD-r²SCAN, r²SCAN and HSEsol each moved the atoms again, without strain. Each method has its own lattice and elastic constants, and its cutoff's middle is 510 eV in HSE06, 570 eV in DD-r²SCAN, 570 eV in r²SCAN and 570 eV in HSEsol. DD-r²SCAN is a dielectric-dependent global hybrid on r²SCAN, whose 23.6% of exact exchange is the inverse of r²SCAN's optical permittivity. G₀W₀ gives only the slope of the host's gap, on r²SCAN's orbitals and lattice and among 6×6×2 k-points, and warned that its gap or screening isn't converged. Each relaxed cell was searched for lower electronic states, with an open shell's net spin held. A strained one starts from the unstrained structure and magnetic order, so another form may come lower under strain. Dipoles come from the stress less the perfect supercell's, averaged over the defect's own symmetry. Charged formation energies have Kumagai and Oba's correction, with r²SCAN's static permittivity and its slope in the strain. Their dipoles take the band edge's own slope, in place of the program's estimated offset.", "known_error": "Against measurements, and as a share of their mean size, HSE06 missed the volumes of 12 dopants in Si, Ge, GaAs and diamond by 20% on average, the pressure shifts of 16 levels in Si, Ge, GaAs and InP by 19%, and the traceless dipoles of 6 defects in Si and diamond by 26%, with every clear sign right. Most of those levels' shifts are largely the band's own. No other host was checked, and so no oxide or nitride.", "definitions": "Strain and stress are positive in tension. The conventional cell's a lies along x and its b in the plane of x and y, and tensors are listed as xx, yy, zz, yz, xz and xy. The elastic dipole is minus the formation energy's slope in the strain, with the atoms' chemical potentials fixed. The relaxation volume is that energy's slope in the pressure, where 1 Å³ is 6.24 meV/GPa. It's the crystal's change of volume at a fixed number of sites. An atom's listed neighbours are only its nearest, and may leave out bonds that are over about a tenth longer. A charged defect's values depend on where its electrons go, and have the Fermi level tied to the valence band's top unless they name the conduction band. Where a strain splits either edge, dipoles and slopes take its mean, while the series takes the highest valence state and the lowest conduction one. Under biaxial strain the crystal is a film on the named plane with a free face, and under uniaxial stress a bar along the named direction with free sides, both by linear elasticity. Slopes are for the printed orientation under each equivalent plane or direction. The series takes at each sign the one that lowers the energy most, as if the defect could turn. Each charge is oriented and turned by itself, so the difference of two charges' printed slopes needn't be a level's. The values hold only for the printed form and its copies under the host's symmetry. Any form on an unlike site or along an unlike bond (basal instead of along c, or the reverse) wasn't strained, though it can lie close in energy and have slopes of the other sign.", "notes": ["r²SCAN has no value for the charge +1, since its spin was shared out differently."], "host_crystal": {"space_group": "P6_3mc", "a_b_c_Å": {"HSE06": [3.105, 3.105, 4.968], "DD-r²SCAN": [3.094, 3.094, 4.951], "r²SCAN": [3.107, 3.107, 4.979], "HSEsol": [3.093, 3.093, 4.946]}, "volume_per_atom_Å3": {"HSE06": 10.37, "DD-r²SCAN": 10.26, "r²SCAN": 10.41, "HSEsol": 10.25}, "bulk_modulus_GPa": {"HSE06": 212, "DD-r²SCAN": 220, "r²SCAN": 210, "HSEsol": 217}, "elastic_constants_in_HSE06_GPa": {"C11": 406, "C12": 140, "C13": 110, "C33": 381, "C44": 123, "C66": 133}, "band_gap_eV": {"HSE06": 5.62, "DD-r²SCAN": 6.79, "r²SCAN": 4.91, "HSEsol": 5.69}, "gap_under_pressure_meV_per_GPa": {"HSE06": 43.7, "DD-r²SCAN": 43.8, "r²SCAN": 42.1, "HSEsol": 42.6, "G₀W₀": 47.5}, "dipole_to_add_per_unit_charge_for_the_conduction_band_in_HSE06_eV": [12.2, 12.2, 4.4, 0.0, 0.0, 0.0]}, "states": [{"charge": 1, "net_spin_μB": 1, "structure_in_HSE06": {"point_group_within_0.04_Å": "m", "in_words": "One Mg has 2 N at 1.97 Å, 1 O at 2.02 Å and 1 N at 2.20 Å, and lies on a site of Al, which in the perfect crystal has 4 neighbours at a mean 1.89 Å. One O has 3 Al at 1.89 to 1.93 Å and 1 Mg at 2.02 Å, and lies 0.17 Å from a site of N, which in the perfect crystal has 4 neighbours at a mean 1.89 Å. The largest moments, in μB, are 0.54 on N.", "nearest_atoms_Å": ["Mg -0.84 0.49 0.27", "O 0.84 -0.49 -0.26", "Al 2.33 0.50 0.37", "Al 0.73 -2.27 0.37", "Al 0.74 -0.42 -2.19", "N -2.49 -0.48 -0.22", "N -0.83 2.40 -0.22", "N -0.85 0.49 2.47"]}, "Bader_charges_and_volumes_in_HSE06": "Mg +1.69 e and 5.1 Å³; O -1.78 e and 14.9 Å³; the perfect host's Al +2.48 e and 3.7 Å³; the perfect host's N -2.48 e and 17.0 Å³", "elastic_dipole_eV": {"HSE06": [4.4, 4.1, 6.5, 0.7, -1.2, -0.2], "DD-r²SCAN": [4.6, 4.3, 6.9, 0.7, -1.2, -0.2], "HSEsol": [4.2, 3.9, 6.3, 0.7, -1.3, -0.2]}, "relaxation_volume_Å3": {"HSE06": 3.9, "DD-r²SCAN": 3.9, "HSEsol": 3.6}, "relaxation_volume_with_the_Fermi_level_at_the_conduction_band_Å3": {"HSE06": 10.9, "DD-r²SCAN": 10.9, "HSEsol": 10.5}, "slopes_of_the_formation_energy": {"meV_per_%_of_biaxial_strain": {"(0 0 1)": {"HSE06": -48, "DD-r²SCAN": -49, "HSEsol": -44}}, "meV_per_%_of_strain_under_uniaxial_stress": {"[1 0 0], [0 1 0]": {"HSE06": -19, "DD-r²SCAN": -19, "HSEsol": -17}, "[1 1 0]": {"HSE06": -14, "DD-r²SCAN": -14, "HSEsol": -12}}}}, {"charge": 0, "net_spin_μB": 0, "structure_in_HSE06": {"point_group_within_0.1_Å": "m", "in_words": "One Mg has 3 N at 2.00 to 2.02 Å and 1 O at 2.08 Å, and lies on a site of Al, which in the perfect crystal has 4 neighbours at a mean 1.89 Å. One O has 3 Al at 1.89 to 1.91 Å and 1 Mg at 2.08 Å, and lies 0.17 Å from a site of N, which in the perfect crystal has 4 neighbours at a mean 1.89 Å.", "nearest_atoms_Å": ["Mg -0.86 0.49 0.32", "O 0.86 -0.49 -0.32", "Al 2.33 0.49 0.34", "Al 0.74 -2.26 0.34", "Al 0.74 -0.43 -2.22", "N -2.48 -0.49 -0.29", "N -0.82 2.39 -0.29", "N -0.82 0.47 2.35"]}, "Bader_charges_and_volumes_in_HSE06": "Mg +1.69 e and 4.9 Å³; O -1.78 e and 14.9 Å³", "elastic_dipole_eV": {"HSE06": [5.1, 4.7, 2.8, 0.2, -0.3, -0.3], "DD-r²SCAN": [5.1, 4.7, 2.7, 0.2, -0.3, -0.4], "r²SCAN": [5.0, 4.6, 2.7, 0.2, -0.3, -0.3], "HSEsol": [5.0, 4.6, 2.6, 0.2, -0.3, -0.4]}, "relaxation_volume_Å3": {"HSE06": 3.1, "DD-r²SCAN": 2.9, "r²SCAN": 3.1, "HSEsol": 2.9}, "slopes_of_the_formation_energy": {"meV_per_%_of_biaxial_strain": {"(0 0 1)": {"HSE06": -82, "DD-r²SCAN": -83, "r²SCAN": -82, "HSEsol": -81}}, "meV_per_%_of_strain_under_uniaxial_stress": {"[1 0 0], [0 1 0]": {"HSE06": -32, "DD-r²SCAN": -32, "r²SCAN": -32, "HSEsol": -31}, "[1 1 0]": {"HSE06": -24, "DD-r²SCAN": -24, "r²SCAN": -24, "HSEsol": -23}}}}], "levels": [{"transition": "(+1/0)", "above_the_valence_band_eV": {"HSE06": 0.11, "DD-r²SCAN": 0.57, "HSEsol": 0.07}, "growth_of_its_distance_from_the_valence_band_meV_per_GPa": {"HSE06": -5, "DD-r²SCAN": -6, "HSEsol": -4}, "growth_of_its_distance_from_the_conduction_band_meV_per_GPa": {"HSE06": 48, "DD-r²SCAN": 50, "HSEsol": 47}}], "agreement_of_the_methods": "Each of the defect's volumes and slopes has 3 to 4 methods. Of the 11 that aren't close to zero, they agree on every sign, and their range is a median 6% of the largest size. They agree on the order of the charges' volumes.", "series_in_HSE06": {"hydrostatic_pressure": {"volume_change_%": [-1.5, 0.0, 1.5], "pressure_GPa": [3.27, 0.0, -3.08], "band_gap_eV": [5.761, 5.623, 5.485], "charge_+1": {"change_in_formation_energy_meV": [76, 0, -77], "the_same_at_the_conduction_band_meV": [214, 0, -215], "mean_distance_from_Mg_to_its_3_nearest_N_Å": [2.033, 2.048, 2.064], "mean_distance_from_O_to_its_3_nearest_Al_Å": [1.895, 1.905, 1.916]}, "charge_0": {"change_in_formation_energy_meV": [61, 0, -62], "mean_distance_from_Mg_to_its_3_nearest_N_Å": [1.994, 2.005, 2.017], "mean_distance_from_O_to_its_3_nearest_Al_Å": [1.884, 1.894, 1.904]}, "(+1/0)_above_the_valence_band_eV": [0.094, 0.108, 0.123]}, "biaxial_strain_on_(0 0 1)": {"strain_%": [-2.0, -1.0, 0.0, 1.0, 2.0], "stress_GPa": [-10.51, -5.05, 0.0, 4.65, 8.92], "volume_change_per_unit_strain": 1.42, "band_gap_eV": [6.014, 5.84, 5.623, 5.405, 5.189], "rise_of_the_valence_top_beyond_its_mean_slope_meV": [28, -2, 0, -4, -15], "charge_+1": {"change_in_formation_energy_meV": [104, 41, 0, -55, -124], "the_same_at_the_conduction_band_meV": [496, 258, 0, -273, -558], "mean_distance_from_Mg_to_its_3_nearest_N_Å": [2.024, 2.035, 2.048, 2.062, 2.076], "mean_distance_from_O_to_its_3_nearest_Al_Å": [1.888, 1.897, 1.905, 1.914, 1.923]}, "charge_0": {"change_in_formation_energy_meV": [148, 78, 0, -86, -179], "mean_distance_from_Mg_to_its_3_nearest_N_Å": [1.982, 1.994, 2.005, 2.017, 2.03], "mean_distance_from_O_to_its_3_nearest_Al_Å": [1.878, 1.886, 1.894, 1.902, 1.91]}, "(+1/0)_above_the_valence_band_eV": [0.151, 0.146, 0.108, 0.078, 0.053]}, "uniaxial_stress_along_[1 0 0]_unless_another_is_named": {"strain_%": [-1.0, 0.0, 1.0], "stress_GPa": [-3.53, 0.0, 3.35], "volume_change_per_unit_strain": 0.51, "band_gap_eV": [5.698, 5.623, 5.544], "charge_+1": {"direction": ["[1 1 0]", null, "[1 0 0]"], "change_in_formation_energy_meV": [11, 0, -21], "the_same_at_the_conduction_band_meV": [86, 0, -100], "mean_distance_from_Mg_to_its_3_nearest_N_Å": [2.043, 2.048, 2.053], "mean_distance_from_O_to_its_3_nearest_Al_Å": [1.9, 1.905, 1.907]}, "charge_0": {"direction": ["[1 1 0]", null, "[1 0 0]"], "change_in_formation_energy_meV": [22, 0, -34], "mean_distance_from_Mg_to_its_3_nearest_N_Å": [2.001, 2.005, 2.009], "mean_distance_from_O_to_its_3_nearest_Al_Å": [1.888, 1.894, 1.895]}, "(+1/0)_above_the_valence_band_eV": [0.119, 0.108, 0.096]}}, "run_times": ["HSE06 relaxation and search for lower states of the perfect supercell, in the DFT code (300 atoms): 30 s on one H100.", "HSE06 relaxation and search for lower states, in the DFT code, 2 runs (300 atoms): 30 to 33 s each on one H200.", "HSE06 relaxations and searches for lower states under strain of the perfect supercell, in the DFT code, 4 runs (300 atoms): 50 to 97 s each on one H200.", "HSE06 relaxations and searches for lower states under strain, in the DFT code, 2 runs (300 atoms): 185 to 193 s each on one H200.", "DD-r²SCAN relaxation and search for lower states of the perfect supercell, in the DFT code (300 atoms): 43 s on one H200.", "DD-r²SCAN relaxation and search for lower states, in the DFT code, 2 runs (300 atoms): 40 to 78 s each on one H200.", "r²SCAN relaxation and search for lower states of the perfect supercell, in the DFT code (300 atoms): 66 s on 16 vCPUs (AMD EPYC).", "r²SCAN relaxation and search for lower states, in the DFT code, 2 runs (300 atoms): 96 to 164 s each on 16 vCPUs (AMD EPYC).", "HSEsol relaxation and search for lower states of the perfect supercell, in the DFT code (300 atoms): 36 s on one H200.", "HSEsol relaxation and search for lower states, in the DFT code, 2 runs (300 atoms): 42 to 43 s each on one H200."]}